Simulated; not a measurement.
{"formula": "SrTiGeO5", "space_group": "C2/c", "property": "effective masses", "method": {"name": "r²SCAN without spin–orbit coupling or phonons, as the bare bands' conductivity masses, averaged over each edge's carriers at 300 K", "program": "The DFT code and BoltzTraP2 26.3.1", "known_error": "We have no test on bands as narrow as its holes', whose masses depend strongly on the functional, and whose real carriers often hop as small polarons, while in our tests the electrons' masses of 12 semiconductors were 8% off HSE06's."}, "notes": ["A carrier's mass is the harmonic mean over directions.", "The distance to the next band is the least at one k-point, among the states within 0.1 eV of the edge.", "Coordinates of k are in the reciprocal axes of the conventional cell.", "The remaining notes are on the crystal's structure and ground state.", "In a wide-gap oxide of Ti, V, Nb, Ta, Mo or W, the gap in r²SCAN is typically 0 to 15% below the measured edge of absorption, by our tests."], "structure": {"cell": {"a": 6.797, "b": 9.082, "c": 7.203, "beta": 113.32}, "sites": [["Sr", "4e", 0, 0.329, 0.25], ["Ti", "4a", 0, 0, 0], ["Ge", "4e", 0, 0.6863, 0.25], ["O", "4e", 0, 0.0583, 0.25], ["O", "8f", 0.0982, 0.2051, 0.6036], ["O", "8f", 0.1943, 0.433, 0.9165]], "relaxed_in": "r²SCAN", "starting_structure": "a guess, made by putting other elements into a known structure and scaling its cell"}, "values": {"electron_mass_mₑ": 1.4, "electron_masses_by_direction_mₑ": {"at 3° from c": 0.77, "along b": 2.2, "at 3° from the normal to the bc plane": 2.6}, "electron_density_of_states_mass_mₑ": 1.4, "effective_density_of_conduction_states_at_300_K_per_cm3": 4.3e+19, "conduction_bottom_at": "Γ", "distance_to_the_next_conduction_band_eV": 0.22, "hole_mass_mₑ": 3.2, "hole_masses_by_direction_mₑ": {"at 14° from [101]": 1.7, "at 10° from [10−1]": 3.7, "along b": 11}, "hole_density_of_states_mass_mₑ": 8.0, "effective_density_of_valence_states_at_300_K_per_cm3": 5.7e+20, "valence_top_at": "near k = (0.37, 0, −0.29)", "distance_to_the_next_valence_band_eV": 0.0}, "ground_state": {"method": "r²SCAN", "program": "dft", "energy_above_hull_meV_per_atom": 0, "magnetic_order": "none"}, "run_times": {"this_property": ["r²SCAN single point with band energies, 5 runs (16 atoms, 48 k-points): from 10 s (bands at 88 k-points) to 30 s (bands at 320 k-points) on 16 vCPUs (AMD EPYC), summing to 78 s.", "r²SCAN single point with band energies (16 atoms, 48 k-points, bands at 1 k-point): 10 s on 4 vCPUs (AMD EPYC).", "BoltzTraP2, band interpolation and Boltzmann transport (16 atoms, 8 bands, 607 irreducible k-points): 9 s on 4 vCPUs (Intel Xeon).", "Together these used 22 vCPU-minutes."]}}